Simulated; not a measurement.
{"formula": "RaIr2O6", "space_group": "P-31m", "property": "magnetic ground state among collinear orders", "method": {"name": "r²SCAN", "program": "The DFT code, and the DFT code for spin–orbit coupling, in r²SCAN's locally collinear form", "known_error": "On insulators without a U in our tests, it told rightly whether a magnet has a net moment or is an antiferromagnet in 124 of 135, missed measured ordered moments by 0.4 μB on average, and gave an order to 9 of 22 that really have none."}, "notes": ["The moments are spins alone, and a site's is that within a sphere whose radius is about 0.4 of its atom's shortest bond. That holds only a third to three quarters of a 4d or 5d ion's spin.", "The values with spin–orbit coupling rest on a further run, with no atom moved and the spins started along c. All the others leave it out.", "Nearly all the compounds of Ra from which the hull is built are copies of like elements' compounds, so a missing competing phase is likelier than usual.", "With spin–orbit coupling a gap in r²SCAN is usually too narrow, so it needn't be nearer the real one than the gap without."], "caution": "Some of these results are doubtful; see the notes after them.", "values": {"magnetic_order": "antiferromagnetic", "kind_of_order_is_decided_in_this_method": true, "net_moment_μB_per_formula_unit": 0.0, "site_moments_μB": {"Ir": [0.39, -0.39]}, "with_spin_orbit": {"sizes_of_spin_moments_μB": {"Ir": 0.0}}, "without_it_on_the_same_k_points": {"sizes_of_spin_moments_μB": {"Ir": 0.41}}, "list_of_orders": [{"order": "spins opposed in all of the Ir–Ir pairs at 3.08 Å and all at 5.72 Å", "energy_meV_per_magnetic_atom": -10.6}, {"order": "the ground state's order (spins opposed in all of the Ir–Ir pairs at 3.08 Å and none at 5.72 Å)", "energy_meV_per_magnetic_atom": -10.5}, {"order": "no moments", "energy_meV_per_magnetic_atom": 0}]}, "structure": {"cell": {"a": 5.326, "c": 5.734}, "sites": [["Ra", "1a", 0, 0, 0], ["Ir", "2d", "1/3", "2/3", 0.5], ["O", "6k", 0.3975, 0, 0.3118]], "relaxed_in": "r²SCAN", "starting_structure": "a guess, made by putting other elements into another crystal's structure, with its cell estimated from like compounds, by learned potentials and a fit to DFT's volumes"}, "ground_state": {"method": "r²SCAN", "program": "The DFT code, and the DFT code for spin–orbit coupling, in r²SCAN's locally collinear form", "energy_above_hull_meV_per_atom": 0}, "notes_on_the_results": {"notes": ["By their coarse meshes of k-points, the list's energies can be several meV off.", "Spins are opposed in all of the Ir–Ir pairs at 3.08 Å. The spins form alternating (100) layers, 1.5 to 3.1 Å apart.", "This is the lowest state found from ten collinear starts. The list's distances and energies, per Ir, are from rougher runs with fewer k-points, on the structure relaxed from parallel spins. With the two compared states relaxed and with the full k-points, this state lies 10.9 meV per Ir below the state without moments. The order that is lowest in the list has no final run to set against this one, so the pattern of the opposed spins is in doubt.", "Without a U, the gap in r²SCAN of a compound with moments on an open d shell can be several times too narrow.", "The moments vanish in a run with spin–orbit coupling, so the magnetic order that is given may exist only without it.", "The two runs' gaps are none with the coupling and 0.15 eV without it, where one under 0.05 eV counts as none. The run with the coupling was started afresh, and also from larger moments. The starts ended within 0.1 meV per atom of each other, and the first is given.", "With spin–orbit coupling, Ir's spin density can point many ways within each atom, and r²SCAN has no unique form for that. The run with it takes the locally collinear form, which follows the spin's direction at each point. The gap and Ir's spin can depend strongly on that choice, and on the code. The projected form, which is the DFT code's default and takes only the spin along one axis, tends to give narrower gaps, and the multicollinear form wider ones. None is known to be the most accurate.", "The integral of the spin density's size, whatever its direction, is 0.00 μB per formula unit with the coupling and 1.35 without it."]}}